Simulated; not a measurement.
{"series": "Pairs of an interstitial Li with a defect on a site of Zn in wurtzite ZnO, at the charge +1", "what_changes": "the partner", "about": "These values are gathered from the members' own records, and the series may have further members that aren't given here. A pair of members is compared in the methods that have both. The methods disagree on it if two put it in opposite orders, each by more than any stated margin, and it's otherwise too close to tell if one is within that margin. Signs are counted likewise. A percentage is null where the mean size is within the margin. Agreement between methods doesn't show that they're right.", "quantities": [{"quantity": "the relaxation volume with the Fermi level tied to the conduction band's edge, in Å³", "methods_and_checks": ["Plane-wave PAW DFT, from supercells' stresses, with each method on its own lattice. Against measurements, and as a share of their mean size, HSE06 missed the volumes of 12 dopants in Si, Ge, GaAs and diamond by 20% on average, the pressure shifts of 16 levels in Si, Ge, GaAs and InP by 19%, and the traceless dipoles of 6 defects in Si and diamond by 26%, with every clear sign right. Most of those levels' shifts are largely the band's own. No other host was checked, and so no oxide or nitride."], "members": [{"member": "Ag on a site of Zn", "HSE06": 14.7, "DD-r²SCAN": 14.1, "r²SCAN": 14.0}, {"member": "Cu on a site of Zn", "HSE06": 8.2, "DD-r²SCAN": 7.6, "r²SCAN": 7.3}], "agreement": {"margin": 0.7, "all methods": {"on_each_member's_sign": {"agree": 2, "disagree": 0}, "on_each_pair's_order": {"agree": 1, "disagree": 0}}, "DD-r²SCAN against HSE06": {"on_each_member's_sign": {"agree": 2, "disagree": 0}, "on_each_pair's_order": {"agree": 1, "disagree": 0}, "mean_difference": -0.6, "mean_absolute_difference_as_percent_of_the_mean_size": 5.2, "mean_absolute_difference_in_changes_between_members_as_percent_of_their_mean_size": 0.0}, "r²SCAN against HSE06": {"on_each_member's_sign": {"agree": 2, "disagree": 0}, "on_each_pair's_order": {"agree": 1, "disagree": 0}, "mean_difference": -0.8, "mean_absolute_difference_as_percent_of_the_mean_size": 7.0, "mean_absolute_difference_in_changes_between_members_as_percent_of_their_mean_size": 3.1}}}]}